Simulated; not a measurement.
{"formula": "KHgF4", "space_group": "I4/mcm", "property": "Bader charges", "method": {"name": "r²SCAN, with Bader's analysis of the density", "program": "our DFT code", "known_error": "In our tests on over 100 crystals, our DFT code's and VASP's mean charges of an element differed by 0.01 e in the median, and by about 0.3 e at most, in perchlorates, where our DFT code's match a calculation with all the electrons."}, "notes": ["A Bader charge is not an oxidation state: in a salt it's usually smaller, and in an alloy it also counts how the atoms share the space.", "Our own script averages the atoms' charges, and gives any maximum of the density on a bond between two like atoms of a non-metal or metalloid to those atoms.", "The values leave out spin–orbit coupling.", "The remaining notes are on the crystal's structure and ground state.", "r²SCAN can choose the wrong magnetic order, or give one to a crystal that really has none."], "structure": {"cell": {"a": 5.777, "c": 12.06}, "sites": [["K", "4a", 0, 0, 0.25], ["Hg", "4d", 0, 0.5, 0], ["F", "16l", 0.1871, 0.6871, 0.1135]], "relaxed_in": "r²SCAN", "starting_structure": "a guess, made by putting other elements into another crystal's structure, and relaxing or resizing it with learned potentials"}, "values": {"mean_charges_e": {"K": 0.91, "Hg": 1.61, "F": -0.63}, "mean_basin_volumes_Å3": {"K": 18.5, "Hg": 17.2, "F": 15.7}}, "ground_state": {"method": "r²SCAN", "program": "our DFT code", "energy_above_hull_meV_per_atom": 0, "magnetic_order": "antiferromagnetic"}, "notes_on_the_results": {"notes": ["The basins leave out 2% of the cell, where the density is under 0.001 electrons per bohr³.", "The remaining notes are on the crystal's structure and ground state.", "At its size, the gap in r²SCAN is typically 20 to 40% too narrow, by our tests, and can be under half the real one."]}, "run_times": {"this_property": ["Our DFT code, r²SCAN single point with Bader charges (24 atoms, 100 k-points, spin-polarised): 22 s on 16 vCPUs (Intel Xeon)."]}}